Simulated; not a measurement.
{"material": "amorphous As₂₄Te₇₆", "family": "chalcogenide glasses", "design": {"Ge": 0, "As": 24, "Sb": 0, "Si": 0, "Ga": 0, "chalcogens": {"Te": 100}}, "nominal_atomic_percent": {"As": 24, "Te": 76.0}, "method": "One small cell of this glass, which a learned potential quenched from the melt. r²SCAN-D3 in the DFT code relaxed the atoms without spin, in a cell whose volume the potential had set, and HSE06 was run on the result. A gap lies between a cell's highest filled and lowest empty levels at Γ. The gap without tail states leaves about four orbitals per hundred atoms out of each band. The formation energy is from the elements' crystals, with no correction. The quench is many orders of magnitude faster than any real melt's, and the glass has no hydrogen or pores, so a deposited film may be denser or lighter. This composition may crystallise or unmix when it is really melted. In tests r²SCAN-D3 lowered the potential's resting cells by 20 to 75 meV/atom, so the potential's structures are approximate.", "check_against_measurements": "None of these values has been checked against measurements.", "atoms_in_the_cell": {"As": 20, "Te": 63}, "shows_crystalline_order": false, "formation_energy_ev_per_atom": 0.114, "r2scan_gap_ev": 0.453, "r2scan_gap_without_tail_states_ev": 0.922, "hse06_gap_ev": 0.734, "hse06_gap_without_tail_states_ev": 1.216, "relaxation": {"converged": true, "steps": 25, "energy_change_ev": -4.619, "largest_force_left_ev_per_angstrom": 0.059}, "structure_from_the_learned_potential": {"cubic_cell_side_angstrom": 14.111, "positions_angstrom": {"As": [[5.942, 11.174, 2.521], [11.341, 5.452, 1.341], [1.078, 7.859, 13.245], [5.308, 9.554, 4.351], [5.091, 2.342, 9.313], [11.81, 5.213, 5.196], [1.396, 10.513, 7.359], [9.128, 1.823, 10.708], [4.492, 4.016, 5.475], [12.279, 7.544, 2.376], [4.984, 9.637, 8.261], [6.1, 10.828, 6.343], [3.496, 6.016, 4.284], [4.405, 12.678, 6.406], [0.329, 3.047, 4.857], [10.555, 9.079, 1.405], [3.16, 8.26, 0.438], [11.127, 7.513, 4.596], [9.966, 1.409, 0.461], [8.185, 0.828, 12.829]], "Te": [[0.028, 6.507, 7.078], [1.904, 8.584, 2.736], [11.236, 2.295, 7.508], [5.283, 14.1, 10.687], [0.611, 5.316, 13.836], [12.753, 7.111, 9.574], [7.308, 4.173, 13.429], [6.726, 8.916, 13.535], [6.61, 6.68, 7.884], [9.215, 10.438, 4.767], [12.101, 1.552, 13.052], [10.9, 7.306, 12.046], [4.314, 5.962, 11.56], [13.0, 13.043, 0.046], [2.209, 0.944, 8.167], [4.109, 5.146, 1.869], [5.607, 11.3, 12.551], [2.419, 11.641, 5.072], [10.568, 3.909, 11.724], [8.734, 12.442, 12.119], [12.88, 3.581, 10.055], [10.629, 13.177, 1.563], [7.729, 12.707, 3.745], [6.505, 1.581, 7.201], [13.934, 9.612, 10.051], [3.03, 10.83, 13.819], [1.295, 3.593, 7.858], [10.077, 4.291, 3.345], [11.723, 9.698, 13.232], [2.481, 1.744, 4.131], [0.909, 0.558, 2.05], [2.98, 8.418, 7.058], [8.473, 10.006, 9.607], [6.802, 5.329, 5.325], [1.24, 4.038, 11.494], [0.907, 5.469, 3.901], [1.118, 12.593, 11.387], [2.952, 0.433, 12.318], [13.938, 14.008, 9.316], [3.879, 4.953, 7.882], [12.456, 11.136, 3.667], [7.032, 1.609, 2.836], [9.132, 7.936, 7.805], [13.121, 8.863, 5.735], [6.509, 7.651, 11.038], [12.961, 2.297, 2.728], [4.699, 3.227, 13.116], [0.587, 10.884, 1.705], [10.244, 13.099, 6.729], [2.301, 7.962, 10.904], [12.922, 12.956, 5.752], [11.174, 10.868, 9.064], [7.546, 13.526, 8.557], [3.418, 11.798, 8.765], [3.999, 12.929, 2.675], [7.264, 3.657, 10.279], [9.692, 1.374, 5.26], [11.216, 13.061, 10.782], [5.169, 0.871, 0.906], [6.857, 4.598, 2.266], [7.599, 8.376, 3.766], [10.252, 4.914, 7.303], [9.259, 6.899, 0.484]]}}, "structure_relaxed_by_dft": {"cubic_cell_side_angstrom": 14.111, "positions_angstrom": {"As": [[6.139, 11.658, 2.881], [11.313, 5.131, 1.553], [1.057, 8.163, 13.134], [5.476, 9.913, 4.53], [4.987, 2.188, 9.36], [11.688, 5.52, 5.559], [1.466, 10.245, 7.434], [9.095, 1.018, 10.512], [4.424, 3.559, 5.35], [12.339, 7.32, 2.248], [5.099, 9.277, 8.265], [6.162, 10.9, 6.677], [3.838, 5.764, 4.379], [4.347, 12.612, 6.859], [0.068, 2.959, 4.74], [10.519, 8.774, 1.269], [3.218, 8.405, 0.209], [11.233, 7.678, 4.43], [9.661, 1.706, 0.151], [7.952, 0.472, 12.73]], "Te": [[14.0, 6.54, 6.913], [2.178, 8.669, 2.604], [10.738, 2.901, 7.841], [5.082, 13.751, 10.72], [0.644, 5.666, 13.973], [12.276, 7.625, 9.161], [7.357, 3.742, 12.696], [6.882, 8.52, 13.517], [6.377, 6.862, 7.507], [9.489, 11.152, 4.945], [11.858, 1.935, 12.815], [11.242, 6.942, 11.991], [4.094, 5.659, 11.32], [12.786, 13.368, 0.302], [1.123, 0.121, 7.59], [3.871, 4.879, 1.881], [5.861, 11.009, 12.53], [2.64, 11.606, 5.155], [10.481, 4.084, 11.516], [8.731, 12.008, 12.907], [13.284, 3.66, 9.652], [10.534, 13.959, 1.811], [7.714, 13.22, 4.337], [6.596, 1.467, 7.331], [14.109, 9.612, 9.949], [3.328, 11.017, 13.842], [1.245, 2.958, 7.999], [9.764, 4.609, 3.611], [11.522, 9.669, 13.162], [2.462, 1.817, 4.815], [0.777, 0.32, 1.778], [3.02, 8.142, 7.155], [8.506, 9.512, 9.922], [6.584, 5.882, 4.618], [1.171, 3.982, 11.918], [0.73, 5.44, 4.224], [1.096, 12.396, 11.765], [2.813, 0.415, 12.191], [13.546, 13.629, 9.758], [4.118, 4.549, 7.783], [12.193, 10.981, 3.322], [7.311, 1.906, 2.612], [8.681, 8.613, 7.214], [13.251, 9.011, 5.477], [6.554, 7.078, 11.163], [13.86, 2.863, 2.087], [4.64, 3.302, 12.947], [0.59, 10.844, 1.852], [11.125, 13.541, 6.687], [2.122, 7.961, 10.772], [13.498, 12.977, 5.462], [10.957, 10.771, 9.406], [7.855, 13.544, 8.763], [3.223, 11.528, 9.02], [4.129, 13.342, 3.053], [7.34, 3.285, 9.887], [10.462, 1.789, 5.263], [10.814, 12.963, 11.157], [5.554, 0.616, 0.96], [6.674, 4.72, 1.928], [7.911, 8.875, 3.997], [9.882, 5.671, 7.505], [9.473, 6.519, 0.161]]}}, "run_times": ["a learned potential's quench at 0.5 K/ps in LAMMPS, 4 melts to a run, 4 runs (400 atoms): 7,395 to 7,590 s each on 4 vCPUs (AMD EPYC).", "a learned potential's quench of 6 small cells in LAMMPS (82 atoms): 270 s on 4 vCPUs (AMD EPYC).", "r²SCAN-D3 relaxation, 6 runs (77 to 83 atoms): 278 to 567 s each on 16 vCPUs (AMD EPYC, Intel Xeon).", "r²SCAN-D3 single point, 6 runs (77 to 83 atoms): 11 to 17 s each on 16 vCPUs (AMD EPYC).", "HSE06 single point, 6 runs (77 to 83 atoms): 38 to 57 s each on 16 vCPUs (AMD EPYC)."]}